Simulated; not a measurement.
{"material": "P4/mmm MnPt(110) on Pnma BiF₃(101)", "family": "metals on semiconductors and insulators", "design": {"substrate": "BiF3", "film": "MnPt", "fit": 1}, "method": "One abrupt interface between two stoichiometric slabs in vacuum, at 0 K, with the film strained to the substrate. Indices are on the axes of each space group's standard setting. Each crystal was relaxed beforehand in r²SCAN+rVV10 in VASP. The learned potential PET-MAD ranked its faces and endings, and with D3 chose the arrangement, and but for magnetic metals and some other magnets set the film's thinning and inner displacements and each slab's far face, which DFT holds as they are. r²SCAN+rVV10 in our DFT code (PAW, 480 eV, dipole correction) relaxed up to 6 Å on each side of the interface, and the same atoms of each slab alone, for up to three pairs of endings. The values are those of the pair with the highest work of separation less the cost of its two cuts, which is the potential's less what the bare slabs gain in DFT. Band edges are those of the unstrained bulk crystals in HSE06, plus any spin–orbit shift, lined up by the atoms' potentials in each slab's middle, and followed to the interface along any field there. The spin–orbit shifts of BiF₃ are HSE06's own, on that build. They're how far the whole zone's edges move, against the mean potential, when the coupling is turned on.", "check_against_measurements": {"summary": "The barriers were compared with published measurements on 249 pairs, whatever face was measured and with a pair's two barriers related by its measured gap, and were 0.45 eV off for electrons and 0.53 for holes (root mean square), with the largest misses on wide gaps. Their differences between two substrates under one metal beat predicting none, though for electrons only narrowly without the gaps of over 5 eV, but those between two metals on one substrate didn't: they were 0.44 eV off against 0.38, though 70% of those measured at 0.2 eV or more had the right sign. The works were compared with those of 62 pairs, mostly from liquid drops on ceramics or glass and then raised by 28% (the median by which the solid metals' calculated surface energies exceed their liquids' measured surface tensions), and were 0.76 J/m² too high on average, most of all on nitrides, SiC and diamond, and their differences were worse than predicting none (1.04 against 0.54 J/m²). The dipole is unchecked. Where two metals' barriers were calculated to differ by 0.65 eV or more, the measured difference was typically a third of that, so a ranking of metals is the calculation's, and may not hold in real contacts. The 25 electron barriers that were calculated at 0.6 eV or less, with 1.5 eV or more for holes, were 0.5 eV too low on average. About a fifth of the library was added after this comparison: most of its magnets, ordered alloys and semimetals, every crystal of over 24 atoms, and those with Pr, Nd or a noble gas. Eleven electron barriers with those metals, seven of them Cr's, were then 0.77 eV off, or 0.43 without Cr on BN, which was 2.2 eV too low. Three more were stopped unfinished.", "properties": {"electron barrier": {"bar": "missed, with an error in a change of substrate of 0.63 eV, against a bar of 0.40 and 1.31 for predicting no change", "least_change_taken_as_resolved": "0.65 eV"}, "hole barrier": {"bar": "missed, with an error in a change of substrate of 0.80 eV, against a bar of 0.40 and 1.71 for predicting no change", "least_change_taken_as_resolved": "0.8 eV"}}, "failed": {"a barrier's change between two metals on one substrate": "an error of 0.44 eV, against a bar of 0.40 and 0.38 for predicting no change", "work of separation": "an error in a change of 1.04 J/m², against a bar of 0.45 and 0.54 for predicting no change"}}, "known_limit": "Against measurements of liquid metals on crystals with a gap, this method's works of separation did worse than predicting no change. They are those of ideal, clean faces, and can be many times the measured ones, above all on diamond, SiC and nitrides.", "warnings": ["r²SCAN often makes a magnetic metal's moments too large, as it may MnPt's.", "Nothing tests how far the two crystals would react in time, or whether this interface could be grown. Other faces, endings or oxygen contents can give very different values."], "caution": "Some of these results are doubtful; see the notes after them.", "substrate": {"formula": "BiF3", "space_group": "Pnma", "lattice_lengths_A": [6.781, 7.146, 4.369], "face": "(101)", "cells_in_the_ending": 1, "outer_planes_before_relaxing": "F, F at 0.5 Å, BiF₂ at 1.2 Å, BiF₂ at 1.8 Å (the cut goes through a plane of F₂, and leaves it partly filled, with F)", "on_the_relaxed_bare_face": "each element's outermost atom lies at a depth of 0.0 Å for F and 1.3 Å for Bi", "hse06_gap_eV": 5.42, "r2scan_rvv10_gap_without_spin_orbit_coupling_eV": 5.67, "spin_orbit_coupling_included": true, "bare_ionisation_energy_eV": 9.49, "bare_electron_affinity_eV": 4.08}, "film": {"formula": "MnPt", "space_group": "P4/mmm", "lattice_lengths_A": [2.826, 2.826, 3.649], "face": "(110)", "cells_in_the_ending": 1, "outer_planes_before_relaxing": "MnPt, MnPt at 2.0 Å", "on_the_relaxed_bare_face": "each element's outermost atom lies at a depth of 0.0 Å for Mn and 0.2 Å for Pt", "note": "The lattice lengths are the unstrained crystal's, and the bare levels the strained film's.", "bare_work_function_eV": 4.59}, "fit": "4 cells of MnPt(110) on 1 of BiF₃(101), with [001] along [010], in 57.6 Å² and 128 atoms; the film is strained by +0.9% and −2.1% in the plane and +0.6% along its normal", "values": {"electron_barrier_eV": 1.38, "hole_barrier_eV": 4.04, "work_of_separation_J_per_m2": 1.03, "shortest_distance_across_A": 1.97, "interface_dipole_eV": -0.86}, "standard_errors": {}, "definitions": {"electron_barrier_eV": "The substrate's conduction edge less the Fermi level.", "hole_barrier_eV": "The Fermi level less the substrate's valence edge.", "work_of_separation_J_per_m2": "The energy to part the interface into two relaxed slabs, with the film still strained.", "shortest_distance_across_A": "The shortest distance between an atom of the substrate and one of the film.", "interface_dipole_eV": "How far joining raises the film's levels against the substrate's, from where a common vacuum level puts them."}, "search": ["the learned potential PET-MAD, with D3's dispersion, relaxed 32 placings, and has a work of separation of 1.44 J/m² for this one", "BiF₃ ends, before relaxing and in one cell of its face, in F, F at 0.5 Å, BiF₂ at 1.2 Å, BiF₂ at 1.8 Å (the cut goes through a plane of F₂, and leaves it partly filled, with F)", "MnPt ends, before relaxing and in one cell of its face, in MnPt, MnPt at 2.0 Å", "MnPt's (110) is (100) on the fcc-like axes that are often used for it", "the potential has no spin, and was given V in place of Mn", "in the search, magnetic MnPt kept its bulk's structure throughout"], "other_endings": [], "bonding": "shortest distance across 1.97 Å (Mn–F, the film's atom first); contacts within 1.17 times their covalent radii and 0.7 Å of both atoms' shortest: Mn–F 5.2 per nm² at 1.97–2.02 Å, Pt–Bi 1.7 per nm² at 2.69 Å", "magnetism": ["bulk MnPt is antiferromagnetic, with 4.0 µB on Mn, which came lowest from 6 collinear starts in VASP's r²SCAN before it was relaxed, by 72 meV for each magnetic atom; longer and non-collinear orders weren't tried, and the real crystal's may differ", "in our DFT code's spheres, which differ from VASP's, its magnetic atoms nearest the interface have 3.6 to 4.2 µB on Mn, against 4.2 µB on Mn at the bare face; inside the slab they have 4.0 µB on Mn", "MnPt's cells are counted as magnetic ones, and its slab's moments needn't cancel", "with spins started as in the bulk, the joined cell has −0.1 µB, and its parts −0.1"], "moments_of_the_structures_atoms_bohr_magnetons": [-0.0, -0.0, -0.0, -0.0, 0.0, 0.0, 0.0, 0.0, -0.0, -0.0, -0.0, 0.0, -0.0, -0.0, -0.0, 0.0, 0.0, -0.0, -0.0, -0.0, -0.0, -0.0, -0.0, 0.0, 0.0, 0.0, 0.0, 0.0, -0.0, -0.0, 0.0, 0.0, -0.0, -0.0, -0.0, -0.0, 0.0, -0.0, -0.0, 0.0, 0.0, -0.0, -0.0, 0.0, -0.0, 0.0, -0.0, 0.0, -0.0, 0.0, -0.0, -0.0, 0.0, -0.0, -0.0, 0.0, -0.0, 0.0, 0.0, 0.0, -0.0, -0.0, -0.0, 0.0, -0.0, -0.0, 0.0, 0.0, -0.0, 0.0, -0.0, 0.0, -0.0, -0.01, -0.0, -0.02, 0.03, -0.0, 0.03, 0.04, -0.04, -4.22, 4.03, -0.02, -0.01, -4.03, 4.01, -0.0, -0.01, -3.96, 3.75, -0.0, -0.04, -4.22, 4.03, -0.02, -0.0, -4.03, 4.01, -0.0, 0.0, -3.94, 3.62, 0.01, -0.04, -4.22, 4.03, -0.01, -0.0, -4.03, 4.02, -0.0, -0.02, -3.94, 3.73, 0.09, -0.04, -4.22, 4.03, -0.02, -0.0, -4.03, 4.0, -0.0, 0.0, -3.94, 4.23, -0.01], "structure": {"cell_A": [[7.146, 0.0, 0.0], [0.0, 8.066, 0.0], [0.0, 0.0, 44.8]], "symbols": "F F F F Bi F F Bi Bi F F Bi F F F F F F F F Bi F F Bi Bi F F Bi F F F F F F F F Bi F F Bi Bi F F Bi F F F F F F F F Bi F F Bi Bi F F Bi F F F F F F F F Bi F F Bi Bi F F Bi F F F F Pt Mn Mn Pt Pt Mn Mn Pt Pt Mn Mn Pt Pt Mn Mn Pt Pt Mn Mn Pt Pt Mn Mn Pt Pt Mn Mn Pt Pt Mn Mn Pt Pt Mn Mn Pt Pt Mn Mn Pt Pt Mn Mn Pt Pt Mn Mn Pt", "substrate_atoms": 80, "positions_from_the_learned_potential_A": [[1.78, 2.91, 7.22], [1.78, 6.69, 7.74], [4.01, 4.95, 8.05], [6.7, 4.94, 8.06], [1.78, 1.0, 8.52], [4.06, 0.29, 8.74], [6.66, 0.3, 8.74], [1.78, 4.73, 8.7], [5.35, 6.17, 9.31], [3.12, 2.58, 9.45], [0.46, 2.58, 9.46], [5.36, 1.86, 9.95], [3.12, 6.15, 10.19], [0.46, 6.14, 10.18], [5.36, 4.35, 10.62], [1.78, 0.53, 10.71], [5.36, 0.02, 11.17], [1.78, 4.21, 11.47], [4.08, 2.35, 11.89], [6.64, 2.35, 11.89], [1.78, 6.43, 12.08], [4.07, 5.93, 12.62], [6.64, 5.93, 12.61], [1.78, 2.16, 12.61], [5.36, 3.97, 13.08], [3.09, 0.2, 13.09], [0.49, 0.2, 13.09], [5.36, 7.68, 13.58], [3.09, 3.77, 13.81], [0.49, 3.77, 13.81], [5.36, 1.96, 14.38], [1.79, 6.16, 14.49], [5.36, 5.67, 14.89], [1.79, 1.8, 14.99], [4.06, 8.06, 15.56], [6.66, 8.06, 15.56], [1.79, 4.15, 15.8], [4.06, 3.57, 16.28], [6.66, 3.57, 16.28], [1.79, 7.86, 16.29], [5.36, 1.6, 16.76], [3.09, 5.9, 16.77], [0.49, 5.9, 16.77], [5.36, 5.32, 17.25], [3.09, 1.4, 17.49], [0.49, 1.4, 17.49], [5.36, 7.66, 18.06], [1.79, 3.79, 18.16], [5.36, 3.31, 18.56], [1.79, 7.5, 18.67], [4.06, 5.7, 19.24], [6.66, 5.7, 19.24], [1.79, 1.78, 19.47], [4.06, 1.2, 19.95], [6.66, 1.2, 19.95], [1.79, 5.5, 19.97], [5.34, 7.33, 20.45], [3.06, 3.47, 20.62], [0.47, 3.52, 20.47], [5.37, 2.94, 20.89], [3.14, 7.14, 21.32], [0.59, 7.18, 21.08], [5.24, 5.32, 21.84], [1.65, 1.35, 21.88], [5.29, 1.07, 22.14], [1.75, 5.16, 22.27], [3.96, 3.66, 23.44], [6.59, 3.39, 22.97], [1.64, 7.53, 23.09], [3.99, 6.83, 24.37], [6.54, 6.98, 23.22], [1.71, 3.18, 23.59], [5.59, 5.15, 24.15], [3.07, 1.15, 24.05], [0.55, 1.15, 24.28], [5.16, 0.87, 24.94], [2.64, 3.19, 25.66], [0.8, 4.99, 24.64], [6.29, 3.06, 25.61], [6.47, 7.02, 25.64], [0.99, 3.0, 37.58], [6.35, 0.98, 37.58], [6.35, 3.0, 35.57], [0.99, 0.98, 35.57], [0.99, 3.0, 33.56], [6.35, 0.98, 33.56], [6.35, 3.0, 31.55], [0.99, 0.98, 31.55], [0.99, 3.0, 29.54], [6.35, 0.98, 29.54], [6.35, 3.0, 27.53], [0.99, 0.98, 27.53], [0.99, 7.03, 37.58], [6.35, 5.01, 37.58], [6.35, 7.03, 35.57], [0.99, 5.01, 35.57], [0.99, 7.03, 33.56], [6.35, 5.01, 33.56], [6.35, 7.03, 31.55], [0.99, 5.01, 31.55], [0.99, 7.03, 29.54], [6.35, 5.01, 29.54], [6.35, 7.03, 27.53], [0.99, 5.01, 27.53], [4.57, 3.0, 37.58], [2.78, 0.98, 37.58], [2.78, 3.0, 35.57], [4.57, 0.98, 35.57], [4.57, 3.0, 33.56], [2.78, 0.98, 33.56], [2.78, 3.0, 31.55], [4.57, 0.98, 31.55], [4.57, 3.0, 29.54], [2.78, 0.98, 29.54], [2.78, 3.0, 27.53], [4.57, 0.98, 27.53], [4.57, 7.03, 37.58], [2.78, 5.01, 37.58], [2.78, 7.03, 35.57], [4.57, 5.01, 35.57], [4.57, 7.03, 33.56], [2.78, 5.01, 33.56], [2.78, 7.03, 31.55], [4.57, 5.01, 31.55], [4.57, 7.03, 29.54], [2.78, 5.01, 29.54], [2.78, 7.03, 27.53], [4.57, 5.01, 27.53]], "relaxed_positions_A": [[1.78, 2.91, 7.22], [1.78, 6.69, 7.74], [4.01, 4.95, 8.05], [6.7, 4.94, 8.06], [1.78, 1.0, 8.52], [4.06, 0.29, 8.74], [6.66, 0.3, 8.74], [1.78, 4.73, 8.7], [5.35, 6.17, 9.31], [3.12, 2.58, 9.45], [0.46, 2.58, 9.46], [5.36, 1.86, 9.95], [3.12, 6.15, 10.19], [0.46, 6.14, 10.18], [5.36, 4.35, 10.62], [1.78, 0.53, 10.71], [5.36, 0.02, 11.17], [1.78, 4.21, 11.47], [4.08, 2.35, 11.89], [6.64, 2.35, 11.89], [1.78, 6.43, 12.08], [4.07, 5.93, 12.62], [6.64, 5.93, 12.61], [1.78, 2.16, 12.61], [5.36, 3.97, 13.08], [3.09, 0.2, 13.09], [0.49, 0.2, 13.09], [5.36, 7.68, 13.58], [3.09, 3.77, 13.81], [0.49, 3.77, 13.81], [5.36, 1.96, 14.38], [1.79, 6.16, 14.49], [5.36, 5.67, 14.89], [1.79, 1.8, 14.99], [4.06, 8.06, 15.56], [6.66, 8.06, 15.56], [1.79, 4.15, 15.8], [4.06, 3.57, 16.28], [6.66, 3.57, 16.28], [1.79, 7.86, 16.29], [5.36, 1.6, 16.76], [3.09, 5.9, 16.77], [0.49, 5.9, 16.77], [5.36, 5.32, 17.25], [3.09, 1.4, 17.49], [0.49, 1.4, 17.49], [5.36, 7.66, 18.06], [1.79, 3.79, 18.16], [5.36, 3.31, 18.56], [1.79, 7.5, 18.67], [4.06, 5.7, 19.24], [6.66, 5.7, 19.24], [1.79, 1.78, 19.47], [4.06, 1.2, 19.95], [6.66, 1.2, 19.95], [1.79, 5.5, 19.97], [5.36, 7.34, 20.48], [3.06, 3.48, 20.5], [0.5, 3.52, 20.45], [5.35, 2.92, 20.95], [3.18, 7.12, 21.33], [0.63, 7.18, 21.08], [5.27, 5.31, 21.77], [1.74, 1.35, 21.87], [5.31, 1.01, 22.14], [1.81, 5.15, 22.27], [4.02, 3.47, 23.09], [6.65, 3.4, 22.87], [1.69, 7.53, 23.11], [3.89, 6.76, 24.29], [6.6, 6.88, 23.17], [1.8, 3.16, 23.61], [5.62, 5.09, 24.06], [3.05, 1.15, 24.13], [0.57, 1.12, 24.27], [5.13, 0.78, 25.01], [2.86, 3.46, 25.52], [0.7, 4.92, 24.63], [6.01, 3.04, 25.45], [6.34, 6.9, 25.6], [1.03, 2.94, 37.72], [6.39, 0.92, 37.72], [6.39, 2.94, 35.71], [1.03, 0.92, 35.71], [1.03, 2.94, 33.69], [6.39, 0.92, 33.69], [6.39, 2.93, 31.65], [1.03, 0.92, 31.67], [1.02, 2.94, 29.64], [6.39, 0.93, 29.63], [6.36, 2.95, 27.44], [1.04, 0.92, 27.77], [1.03, 6.97, 37.72], [6.39, 4.95, 37.72], [6.39, 6.97, 35.71], [1.03, 4.95, 35.71], [1.03, 6.97, 33.69], [6.39, 4.95, 33.69], [6.39, 6.97, 31.67], [1.03, 4.95, 31.68], [1.04, 6.98, 29.68], [6.4, 4.95, 29.66], [6.39, 6.96, 27.57], [1.05, 4.97, 27.78], [4.6, 2.94, 37.72], [2.82, 0.92, 37.72], [2.82, 2.94, 35.71], [4.6, 0.92, 35.71], [4.6, 2.94, 33.69], [2.82, 0.92, 33.69], [2.82, 2.94, 31.65], [4.6, 0.92, 31.68], [4.6, 2.9, 29.64], [2.82, 0.93, 29.64], [2.85, 2.94, 27.46], [4.59, 0.9, 27.64], [4.6, 6.97, 37.72], [2.82, 4.95, 37.72], [2.82, 6.97, 35.71], [4.6, 4.95, 35.71], [4.6, 6.97, 33.69], [2.82, 4.95, 33.69], [2.82, 6.97, 31.67], [4.61, 4.95, 31.68], [4.6, 7.01, 29.7], [2.81, 4.95, 29.67], [2.84, 6.99, 27.52], [4.59, 4.98, 27.85]], "largest_force_eV_per_A": 0.126}, "notes_on_the_results": {"warnings": ["BiF₃'s bare levels, and so the dipole, are those of its partly filled plane, and may be far from a real surface's. So may the line-up, where the crystals hardly bond.", "The joined cell has rearranged, moving an atom of F in BiF₃ by 1.5 Å, and another search could end elsewhere.", "The crystals have begun to react or mix, and the values include that. These atoms have lost at least half of their shortest bonds to their own crystal, and are bonded to the other: 1 F of BiF₃ (from Bi to Mn).", "The comparison with measurements had no search of the whole zone, and took every spin–orbit shift from r²SCAN, so it doesn't test how the edges of BiF₃ are found here."]}, "run_times": ["structure search with the learned potential PET-MAD and D3 (128 atoms): 478 s on 16 vCPUs (AMD EPYC).", "r²SCAN+rVV10 potentials and edges of a bulk crystal in our DFT code (16 atoms): 6 s on 16 vCPUs (AMD EPYC).", "HSE06 band edges of a bulk crystal in our DFT code (16 atoms): 12 s on 16 vCPUs (Intel Xeon).", "r²SCAN+rVV10 relaxation of a slab in our DFT code, 4 runs (48 to 128 atoms): 58 to 1,462 s each on 16 vCPUs (AMD EPYC).", "r²SCAN+rVV10 single point of a slab in our DFT code (128 atoms): 390 s on 60 vCPUs (Intel Xeon).", "r²SCAN+rVV10 single point of a slab in our DFT code, 2 runs (48 to 80 atoms): 67 to 95 s each on 16 vCPUs (AMD EPYC, Intel Xeon).", "HSE06 band edges of BiF₃, at listed points and over the zone, in our DFT code (16 atoms): 13 s on 16 vCPUs (AMD EPYC).", "HSE06 band edges of BiF₃ over the zone, without and with spin–orbit coupling, each started from r²SCAN, in our DFT code (16 atoms): 72 s on 16 vCPUs (Intel Xeon)."]}